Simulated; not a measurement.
{"formula": "Ti3MoZn2", "space_group": "Cmmm", "property": "Bader charges", "method": {"name": "r²SCAN, with Bader's analysis of the density", "program": "our DFT code", "known_error": "In our tests on over 100 crystals, our DFT code's and VASP's mean charges of an element differed by 0.01 e in the median, and by about 0.3 e at most, in perchlorates, where our DFT code's match a calculation with all the electrons."}, "notes": ["Sites are numbered by element in the order of the structure's list, and are given only where an element's atoms differ by 0.05 e or more.", "A Bader charge is not an oxidation state: in a salt it's usually smaller, and in an alloy it also counts how the atoms share the space.", "Our own script averages the atoms' charges, and gives any maximum of the density on a bond between two like atoms of a non-metal or metalloid to those atoms.", "Electrons between the atoms, as in an electride, count as an atom's unless the density has a maximum there."], "caution": "The crystal's structure or ground state is in some doubt; see the notes after the results.", "structure": {"cell": {"a": 4.465, "b": 13.435, "c": 6.203}, "sites": [["Ti", "4k", 0, 0, 0.2465], ["Ti", "8n", 0, 0.3306, 0.2407], ["Mo", "4i", 0, 0.1622, 0], ["Zn", "2b", 0.5, 0, 0], ["Zn", "2c", 0.5, 0, 0.5], ["Zn", "4j", 0, 0.1661, 0.5]], "relaxed_in": "r²SCAN", "starting_structure": "a guess, made by putting other elements into another crystal's structure, and relaxing or resizing it with learned potentials"}, "values": {"mean_charges_e": {"Ti": 1.15, "Mo": -1.38, "Zn": -1.03}, "charges_of_unlike_sites_e": {"Zn1": -0.95, "Zn2": -1.1, "Zn3": -1.04}, "mean_basin_volumes_Å3": {"Ti": 11.3, "Mo": 22.1, "Zn": 18.5}}, "ground_state": {"method": "r²SCAN", "program": "our DFT code", "energy_above_hull_meV_per_atom": 2, "magnetic_order": "none"}, "notes_on_the_results": {"notes": ["The remaining notes are on the crystal's structure and ground state.", "Learned potentials relaxed some other structures of this formula and put them higher, and DFT didn't calculate them, so one may still be lower."]}, "run_times": {"this_property": ["Our DFT code, r²SCAN single point with Bader charges (12 atoms, 480 k-points): 67 s on 4 vCPUs (AMD EPYC)."]}}